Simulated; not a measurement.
{"formula": "RbBiNb2O7", "space_group": "Pmc2_1", "property": "band gap", "method": {"name": "HSE06, without phonons or spin–orbit coupling, but for the values that name the coupling", "program": "dft", "known_error": "In our tests on 25 oxides of early transition metals to which it gave 2 to 4 eV, HSE06 missed the measured gap, mostly an edge of absorption, by 0.4 eV on average, and was usually too wide."}, "notes": ["HSE06's band edges were sought on its k-mesh, at points where the ground state's bands lie at or near their edges, and where its own levels pointed to a narrower gap. So a place that symmetry doesn't fix is usually taken from those bands, and is only rough.", "The change that spin–orbit coupling makes to the gap is from HSE06 made self-consistent with it.", "Coordinates of k are in the reciprocal axes of the conventional cell."], "structure": {"cell": {"a": 11.365, "b": 5.372, "c": 5.448}, "sites": [["Rb", "2a", 0, 0.2464, 0], ["Bi", "2b", 0.5, 0.2259, 0.0544], ["Nb", "4c", 0.2872, 0.2539, 0.49], ["O", "2b", 0.5, 0.1758, 0.4536], ["O", "4c", 0.1326, 0.2768, 0.4956], ["O", "4c", 0.3119, 0.0592, 0.1679], ["O", "4c", 0.3372, 0.4618, 0.7648]], "relaxed_in": "r²SCAN", "starting_structure": "a guess, made by putting other elements into another crystal's structure, and relaxing or resizing it with learned potentials"}, "values": {"band_gap_eV": 3.89, "gap_type": "indirect", "valence_top_at": "near k = (0.5, 0.5, 0.2)", "conduction_bottom_at": "Γ", "least_direct_gap_eV": 4.17, "least_direct_gap_at": "Γ", "band_gap_with_spin_orbit_eV": 3.88, "least_direct_gap_with_spin_orbit_eV": 4.16}, "ground_state": {"method": "r²SCAN", "program": "dft", "energy_above_hull_meV_per_atom": 0, "band_gap_eV": 3.05, "band_gap_with_spin_orbit_eV": 3.04, "magnetic_order": "none"}, "run_times": {"this_property": ["HSE06 single point with band energies, 2 runs (22 atoms, 18 k-points): 43 s (bands at 2 k-points) and 72 s (bands at 9 k-points) on 16 vCPUs (Intel Xeon).", "HSE06+SOC single point with band energies (22 atoms, 18 k-points, bands at 2 k-points): 57 s on 32 vCPUs (AMD EPYC).", "Together these used 61 vCPU-minutes."]}}